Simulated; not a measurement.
{"reaction": "ReF6 + SiHCl3 → Re(SiCl3)F5 + HF", "what": "Silylation in the gas: the SiCl3 of SiHCl3 takes the place of F on Re, and that leaves with its H.", "about": "One reaction of two uncharged molecules in the gas. The first is a precursor for atomic layer or chemical vapour deposition, a fragment of one or the product of its earlier exchanges, and the other a co-reactant, etchant, by-product or radical that it may meet. Such reactions run where doses overlap, and are only analogues of those on a surface. The reaction was listed by rule, so the same pair may react faster in another way, and its molecules may never have been made. Each is taken as a monomer, though some, such as BH3 and many of Al's, dimerise. Formulas show which atoms are joined, and no multiple bonds.", "method": {"program": "PySCF 2.15.1, in Gaussian basis sets with density fitting. Elements beyond Kr have scalar-relativistic core potentials, and lighter ones no relativity.", "search": "The learned potential OrbMol-v2 searched each molecule's shapes, conformers and spins. It sought the path from random guesses with the bonds half made, and by drawing the free molecules together, and followed each saddle down on both sides. Isomers of one complex are taken to interconvert freely.", "structures": "The lowest few forms of each molecule and the lowest path's saddles were relaxed in ωB97X-D3(BJ), in def2-TZVP with def2-SVP on C and H. So were that path's intermediates, and the reactants' complex and the deepest one where the potential binds them by over 34 kJ/mol, in one whole spin. That functional also gave the harmonic vibrations (by finite differences), the dipoles, the Mayer bond orders and the Hirshfeld charges, whose free atoms are spherical, spin-restricted Hartree–Fock ones.", "energies": "Single points on those structures in def2-TZVPD, with no counterpoise correction. ωB97M-V is the main method, and each molecule has the spin that is lowest in it. Open shells are unrestricted, and so is a singlet saddle, pair's complex or molecule with a partly filled d shell, where ωB97X-D3(BJ) finds that lower. Those states were tested for stability only in that functional, from which the others start. The d⁰ molecules of Cr, Ru and Os were tested too, unless a doubt says otherwise, but are taken as open shells only where all four functionals prefer that by 8 kJ/mol or more, since exact exchange favours it. Other singlet molecules are restricted and untested. r²SCAN has no exact exchange, and usually puts barriers too low. Spin–orbit coupling is left out, but for the levels of free O, OH and halogen atoms, which are from separate first-order PBE0 runs in our DFT code.", "thermal_terms": "Ideal gases at 1 bar, of rigid rotors with unscaled harmonic vibrations, each in one conformer. The entropy of modes under about 100 cm⁻¹ is damped by Grimme's formula. All the methods share these terms."}, "known_errors": ["Against measurements on small molecules, ωB97M-V missed three of our five marks. Its reaction enthalpies are off by 7 kJ/mol on average (8%) in 27 cases with no transition metal, which passed, and by 20 (24%) in 14 with one, which missed. Its 16 rates of abstraction are off threefold on average, which passed. Its 12 other rates are off twentyfold, and their changes between like cases by 106%, which missed. The worst are its only two of transition metals: Ti(NMe2)4 with NH3 is ten million times too slow, for no known reason, and Fe(CO)4 with H2, which changes spin, 20,000 times too fast. Its 20 activation energies are off by 7 kJ/mol (42%), which missed. In that order CCSD(T), which lacks that Ti case, is off by 6%, 16%, elevenfold, eightfold and 21%. Four more cases have no calculated rate. Nearly all the rates are of silanes and germanes, and none is of Mo, W, Ru, Rh or Ir, nor of an exchange between centres, a silylation, an addition to an oxo or a transfer of O.", "In 47 random cases with a rate, most of them small, a separate search from other random starts gave one over ten times higher in 1 (2%), by 300,000 times, and over ten times lower in 2.", "DFT refines only the potential's lowest saddle for a stage, unless that fails. "], "molecules": {"ReF6": {"spin": "doublet", "reacting_bonds": ["Re–F 1.82 Å, order 1.07"], "charges_e": ["Re +0.92"], "dipole_D": 0.0, "symmetry_number": 24}, "SiHCl3": {"spin": "singlet", "reacting_bonds": ["H–Si 1.47 Å, order 0.94"], "dipole_D": 0.83, "symmetry_number": 3}, "Re(SiCl3)F5": {"spin": "doublet", "reacting_bonds": ["Re–Si 2.50 Å, order 0.88"], "charges_e": ["Re +0.72"], "dipole_D": 1.19, "symmetry_number": 1}, "HF": {"spin": "singlet", "reacting_bonds": ["H–F 0.93 Å, order 0.97"], "dipole_D": 1.9, "symmetry_number": 1}}, "reaction_enthalpy_at_298_K_kJ_mol": {"ωB97M-V": 59.1, "PW6B95-D3(BJ)": 58.4, "PBE0-D3(BJ)": 61.3, "r²SCAN-D4": 84.9, "range": "26.5 kJ/mol, 40% of their mean size", "signs": "agree"}, "of_which_zero_point_kJ_mol": 0.1, "reaction_entropy_at_298_K_J_mol_K": -6.9, "ωB97M-V_reaction_free_energy_at_1_bar_kJ_mol": {"100 °C": 62.5, "200 °C": 64.3, "300 °C": 66.0, "400 °C": 67.8}, "paths": [{"whole_spin": "doublet", "tries": 240, "path": "None was found, which doesn't show that the reaction is slow."}], "doubts": ["An open 5d shell has strong spin–orbit coupling, which is left out, and can move these energies by tens of kJ/mol."], "run_times": ["search over shapes, conformers and spins, with the learned potential OrbMol-v2, 4 runs (2 to 10 atoms): 12 to 35 s each on 4 vCPUs (AMD EPYC, Intel Xeon).", "ωB97X-D3(BJ) relaxations and vibrations, and single points in four functionals, in PySCF, 2 runs (7 to 10 atoms): 1,198 to 2,429 s each on 16 vCPUs (AMD EPYC).", "ωB97X-D3(BJ) relaxations and vibrations, and single points in four functionals, in PySCF (5 atoms): 83 s on 8 vCPUs (Intel Xeon).", "ωB97X-D3(BJ) relaxations and vibrations, and single points in four functionals, in PySCF (2 atoms): 10 s on 4 vCPUs (AMD EPYC).", "search for a reaction's path, with the learned potential OrbMol-v2, 2 runs (12 atoms): 330 to 478 s each on 16 vCPUs (AMD EPYC)."]}